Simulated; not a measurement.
{"film": "amorphous Ga–Zn oxide (Ga:Zn = 5:1)", "defect": "one added O", "series": "Added O atoms in amorphous Ga–Zn oxide (Ga:Zn = 5:1), from site to site", "method": "Plane-wave PAW DFT in our DFT code, at the one k-point (¼, ¼, ¼) and at the film's own fixed lattice. r²SCAN found the structures, with the middle of a smooth cutoff at 330 eV in the searches and then at 540 eV. HSE06, DD-PBE0 and HISS are single points at those structures, at 510 eV. DD-PBE0 has 1/ε∞ = 0.309 of exact exchange, by the film's calculated ε∞, and HISS is a double range-separated hybrid. An even number of electrons was relaxed without spin, and then tested for a lower magnetic state in r²SCAN, but in the hybrids only at a peroxide's saddles with a narrow gap. \"HSE06, relaxed\" is no single point, but has each structure converged again in HSE06. At each charge DFT relaxed starting structures about the site. Where a first round of those gave a form of the wanted sort, with an even number of electrons, a learned potential proposed more. The lowest form of that sort was taken, which needn't be the lowest in the cell. Where hops were searched, it then settled, step by step, into any lower minimum that it reaches with its charge kept, either over less than 0.2 eV or, if that minimum is no hop away, by a way no higher than its lowest hop. The film wasn't annealed about it. At −2 the added O is an oxide ion like the rest, and is taken to be the one that is left over when all O are matched to the perfect film's sites by the least movement. At 0 two O are bonded, as a peroxide. The first starts lay within about 3.5 Å of the chosen O, and were followed wherever they relaxed to. The charge −1, which has one hole within 4.2 Å of the added O, was searched from their forms. A single hole counts as trapped if two atoms have at least 0.45 of its spin in r²SCAN, by Hirshfeld's moments. r²SCAN tends to spread a hole, and to distort the film too little about it. It may find none where a hybrid would, and the hybrids' single points may bind one too weakly. That, or a missed form, would make the correlation energy U too low. So a hole was also relaxed in HSE06 directly, with the metals pushed back from one O near the defect, and the spin set there. It began from r²SCAN's lowest minimum, or from the form with no hole, and r²SCAN's starts may include its result. In \"HSE06, relaxed\", levels and comparisons between sites take the lower of the two forms, unless that hole went over 4.2 Å away. Where it's over 0.1 eV the lower, those comparisons leave out the other methods' values that involve this charge, as a film's means always do. They leave out those values in every method where HSE06's hole didn't stay at the defect, and r²SCAN's lies over 0.2 eV above one that spread or went elsewhere. A hop moves the defect by over 1.5 Å, or changes which anions are bonded to each other. It keeps its charge all the way, and in r²SCAN has a barrier back of at least 0.15 eV. Ways on which the charge leaves for a band weren't aimed at, and don't count. An oxide ion often moves by pushing on the next, so any O within 3 Å of it may make that move. But where the spare's own place moves no more than 1.5 Å, it's called a rearrangement, and isn't ranked among the ion's hops. A peroxide's paths were searched without spin, so a lower one on which its two holes part would be missed. A hop's barrier is r²SCAN's highest saddle over the start, with no zero-point energy or correction for images. Where it has several, those within 0.1 eV of that one were tested too, and some lower ones, as where its prefactor is large. So was every saddle at which a peroxide's bond is over 1.6 Å long, or shared with a third O, as the hybrids raise those. Its rate adds the waiting time over any of them that lengthens the wait by a quarter or more in some method. An untested one may still be the slowest. A rate is along that one way, and counts no time in any minimum but the start. A hop's end may fall further. A single hop may be undone, so these aren't the activation energies of diffusion. Climbing-image nudged elastic bands (NEBs) ran towards the likeliest neighbouring minima. A saddle was sought at each hump, and any that converged was relaxed down both sides, until saddles, or NEBs with no hump, joined the two ends, or a few rounds had run. The lowest hops found are given, with each sort of end in turn. Rates are from harmonic transition-state theory with quantum modes and no thermal expansion, times Skodje and Truhlar's tunnelling factor for a parabolic barrier. A prefactor is one saddle's rate divided by exp(−barrier/kT), so it includes the zero-point energy, which the barrier leaves out. Every method's rate has r²SCAN's prefactor, in which any other mode within 15 cm⁻¹ of zero counts as 15. The modes are the whole cell's, at the lower cutoff. Structures and charges are r²SCAN's. A way that was still unjoined after a few rounds of NEBs was dropped, unless those put it under every joined hop, in which case more were run. In, Ga and Zn count as bonded to O, F or N within 2.65, 2.35 and 2.5 Å, and to Cl within 0.35 more. Two anions are bonded within 2.1 Å, or 2.3 with Cl. A metal's count of O leaves out an added O₂. Its bond to O is broken or made if it passes that length by 0.15 Å on both sides.", "film's_making": "The film is modelled by 8 cubic, periodic and stoichiometric cells of 174 atoms, with no surface and no hydrogen of their own. A learned potential cooled each from a melt, at 10 K/ps from 1,900 to 700 K, at no pressure. r²SCAN relaxed the cells to zero pressure, though a cube keeps a shear stress of about 1 GPa, and aged them: it put a vacancy (neutral, and +2) or a proton at each O, or a hydride beside each metal atom, relaxed, undid that and relaxed again, and kept any form that was over 0.04 eV lower with no O–O or metal–metal bond. A wider search can still find lower ones. A sputtered or ALD film isn't made so, and its structure may differ.", "known_errors": "At 14 sites of seven such defects in two compositions, r²SCAN's search was repeated with about twice the starts and paths. Two, of F and Cl in an O's place, found lower starts and hadn't ended. Of the others' 14 lowest barriers, eight stayed within 0.05 eV, and six fell, by 3 to 23%, so a lower hop is often missed. Converged again in cells four times as large, in r²SCAN at the lower cutoff, 13 barriers moved by 0.06 eV (root mean square; 4% of their mean), and one of them by about 20%. Another, which moves 26 atoms, didn't converge there. At the same structures, 94 r²SCAN barriers, none of them O₂'s, differed in VASP by 0.05 eV (root mean square; 4% of their mean), and the oxide ion's by 9%. Against the RPA at the same structures, 131 barriers of F, Cl, N₂ and the oxide ion differed by 8% in r²SCAN, 4% in HSE06, 5% in DD-PBE0 and 14% in HISS (root mean squares, over their mean of 1.3 eV). But 31 of a peroxide were on average 5% under the RPA's in r²SCAN, and 28% over it in HSE06, 33% in DD-PBE0 and 55% in HISS. These defects' prefactors weren't tested, and nor was the harmonic approximation.", "lab_check": "We know of no measured barrier or rate that is surely this defect's, so these values are unchecked.", "cell": {"atoms": "Ga60 Zn12 O102", "side_Å": 12.83, "film's_density_g/cm³": 5.2}, "site": "cell 5, site 72, an O that was chosen at random, apart from its cell's others", "charges": [{"charge": "−2", "start": {"it_is": "an oxide ion", "its_anions": [{"atom": "O", "its_metals_(and_how_many_O_each_has)": "Ga at 1.98 Å (5 O), Ga at 2.00 Å (5 O), Zn at 2.01 Å (5 O)", "Bader_charge_e": -1.32}]}, "other_charges'_lowest_forms,_with_electrons_at_the_conduction_edge": {"0": {"away_Å": 6.6, "over_this_start,_with_that_move_but_no_barrier_eV": {"r²SCAN": 3.28, "HSE06": 3.81, "DD-PBE0": 4.96, "HISS": 4.91, "HSE06, relaxed": 3.85}}, "−1": {"away_Å": 2.8, "over_this_start,_with_that_move_but_no_barrier_eV": {"r²SCAN": 1.59, "HSE06": 2.0, "DD-PBE0": 2.55, "HISS": 2.5, "HSE06, relaxed": 2.01}}}, "search": "43 relaxations at neighbouring places, 36 NEBs and 35 saddles, some of which may be the same", "hops": [{"hop": "the spare oxide ion moves on", "the_spare's_place_moves,_whichever_O_takes_it,_by_Å": 4.2, "saddles_on_the_way": 2, "film's_change": {"furthest_move": "O by 2.47 Å", "move_over_0.5_Å": "4 O, 2 Ga and 1 Zn", "bonds_broken": "5 Ga–O and 3 Zn–O", "bonds_made": "5 Ga–O and 2 Zn–O"}, "saddle": {"its_unstable_mode_moves_most": "O", "moving_O's_metals": "Ga at 1.94 Å (5 O), Ga at 2.00 Å (5 O), Zn at 2.09 Å (5 O)", "atoms_within_3.5_Å_of_the_moving_O_xyz": "O 0.00 0.00 0.00; Ga -1.63 -1.05 0.11; Ga 1.27 1.46 0.50; Zn 1.17 -1.54 0.78; Ga 0.55 0.91 -2.27; O 0.33 2.29 -1.01; O -0.57 -2.45 0.72; O 2.63 0.23 0.13; O 0.69 1.24 2.32; O -2.35 0.15 1.44; Ga -1.18 1.28 2.18; O 1.54 -0.60 -2.36; O -2.35 -1.17 -1.60; Ga -1.37 2.95 -0.51; Ga 2.99 -1.08 -1.27; O -1.22 2.91 1.34", "imaginary_wavenumber_cm⁻¹": 81}, "end": {"it_is": "an oxide ion", "its_anions": [{"atom": "O", "its_metals_(and_how_many_O_each_has)": "Ga at 1.96 Å (5 O), Ga at 1.98 Å (5 O), Ga at 2.02 Å (5 O), Zn at 2.18 Å (5 O)", "Bader_charge_e": -1.35}]}, "end_over_the_start_eV": {"r²SCAN": 0.56, "HSE06": 0.5, "DD-PBE0": 0.48, "HISS": 0.48, "HSE06, relaxed": 0.5}, "barrier_eV": {"r²SCAN": 0.86, "HSE06": 0.84, "DD-PBE0": 0.85, "HISS": 0.89, "HSE06, relaxed": 0.84}, "barrier's_range_across_methods": {"eV": 0.05, "percent_of_their_mean": 5}, "zero-point_change_eV": 0.0, "other_saddles_that_slow_it": [{"over_r²SCAN's_highest_eV": {"r²SCAN": -0.1, "HSE06": -0.07, "DD-PBE0": -0.04, "HISS": 0.04}, "imaginary_wavenumber_cm⁻¹": 36, "zero-point_change_eV": -0.04, "prefactor_THz": {"100 °C": 32.0, "250 °C": 29.0, "400 °C": 27.0}}], "rates": {"100 °C": {"prefactor_THz": 12.0, "log10_of_the_rate_per_second": {"r²SCAN": 1.4, "HSE06": 1.7, "DD-PBE0": 1.5, "HISS": 0.7, "HSE06, relaxed": 1.7}, "range_in_decades": 1.0}, "250 °C": {"prefactor_THz": 13.0, "log10_of_the_rate_per_second": {"r²SCAN": 4.8, "HSE06": 5.0, "DD-PBE0": 4.8, "HISS": 4.2, "HSE06, relaxed": 5.0}, "range_in_decades": 0.8}, "400 °C": {"prefactor_THz": 14.0, "log10_of_the_rate_per_second": {"r²SCAN": 6.6, "HSE06": 6.8, "DD-PBE0": 6.7, "HISS": 6.2, "HSE06, relaxed": 6.8}, "range_in_decades": 0.6}}, "notes": ["Its rates count the other saddle given too, while the barrier and the prefactor beside them are those of r²SCAN's highest alone. A height over it is from single points at both saddles, as the search left them, with spin tested only at a narrow gap. Relaxed HSE06 takes HSE06's."]}, {"hop": "the spare oxide ion moves on", "the_spare's_place_moves,_whichever_O_takes_it,_by_Å": 5.04, "saddles_on_the_way": 3, "film's_change": {"furthest_move": "O by 2.15 Å", "move_over_0.5_Å": "5 O, 3 Ga and 1 Zn", "bonds_broken": "6 Ga–O", "bonds_made": "5 Ga–O and 2 Zn–O"}, "saddle": {"its_unstable_mode_moves_most": "O", "moving_O's_metals": "Ga at 1.81 Å (5 O), Ga at 1.84 Å (5 O)", "atoms_within_3.5_Å_of_the_moving_O_xyz": "O 0.00 0.00 0.00; Ga -0.06 1.73 -0.54; Ga -1.63 -0.67 0.52; O -0.78 -2.40 0.38; O -1.69 1.24 -1.58; O 1.44 2.26 0.58; O 1.64 -1.31 1.85; O -1.37 -0.63 2.43; Ga 1.00 -2.62 0.68; Ga 1.29 -1.30 -2.35; Ga 0.35 -0.60 2.95; O -2.86 0.75 0.72; O 0.12 -0.05 -3.17; O 1.77 -2.60 -0.99; O -1.22 3.12 -0.09; O 1.03 2.63 -1.94; O 2.58 0.42 -2.26", "imaginary_wavenumber_cm⁻¹": 72}, "end": {"it_is": "an oxide ion", "its_anions": [{"atom": "O", "its_metals_(and_how_many_O_each_has)": "Ga at 1.80 Å (5 O), Ga at 1.91 Å (5 O), Ga at 1.95 Å (5 O)", "Bader_charge_e": -1.33}]}, "end_over_the_start_eV": {"r²SCAN": 0.64, "HSE06": 0.69, "DD-PBE0": 0.73, "HISS": 0.86, "HSE06, relaxed": 0.69}, "barrier_eV": {"r²SCAN": 0.9, "HSE06": 0.92, "DD-PBE0": 0.95, "HISS": 1.05, "HSE06, relaxed": 0.92}, "barrier's_range_across_methods": {"eV": 0.15, "percent_of_their_mean": 16}, "zero-point_change_eV": -0.02, "rates": {"100 °C": {"prefactor_THz": 9.3, "log10_of_the_rate_per_second": {"r²SCAN": 0.8, "HSE06": 0.5, "DD-PBE0": 0.1, "HISS": -1.2, "HSE06, relaxed": 0.5}, "range_in_decades": 2.0}, "250 °C": {"prefactor_THz": 9.0, "log10_of_the_rate_per_second": {"r²SCAN": 4.3, "HSE06": 4.1, "DD-PBE0": 3.8, "HISS": 2.9, "HSE06, relaxed": 4.1}, "range_in_decades": 1.4}, "400 °C": {"prefactor_THz": 8.8, "log10_of_the_rate_per_second": {"r²SCAN": 6.2, "HSE06": 6.0, "DD-PBE0": 5.8, "HISS": 5.1, "HSE06, relaxed": 6.0}, "range_in_decades": 1.1}}}], "barriers_of_the_other_hops_that_were_found,_in_r²SCAN_at_the_lower_cutoff_eV": [1.0, 1.84, 2.09, 2.2]}, {"charge": "0", "start": {"it_is": "a peroxide ion", "bonds": ["O–O at 1.469 Å"], "its_anions": [{"atom": "O", "its_metals_(and_how_many_O_each_has)": "Ga at 1.92 Å (4 O), Ga at 2.02 Å (6 O)", "Bader_charge_e": -0.78}, {"atom": "O", "its_metals_(and_how_many_O_each_has)": "Zn at 1.99 Å (6 O), Ga at 2.05 Å (5 O)", "Bader_charge_e": -0.65}]}, "other_charges'_lowest_forms,_with_electrons_at_the_conduction_edge": {"−1": {"away_Å": 7.3, "over_this_start,_with_that_move_but_no_barrier_eV": {"r²SCAN": -1.69, "HSE06": -1.81, "DD-PBE0": -2.41, "HISS": -2.41, "HSE06, relaxed": -1.84}}, "−2": {"away_Å": 6.6, "over_this_start,_with_that_move_but_no_barrier_eV": {"r²SCAN": -3.28, "HSE06": -3.81, "DD-PBE0": -4.96, "HISS": -4.91, "HSE06, relaxed": -3.85}}}, "search": "36 relaxations at neighbouring places, 22 NEBs and 27 saddles, some of which may be the same", "hops": [{"hop": "the O–O bond passes to another pair of O", "saddles_on_the_way": 2, "film's_change": {"furthest_move": "O by 2.68 Å", "move_over_0.5_Å": "4 O, 1 Zn and 1 Ga", "bonds_broken": "4 Ga–O and 3 Zn–O", "bonds_made": "1 Ga–O and 3 Zn–O"}, "saddle": {"its_unstable_mode_moves_most": "O", "bonds": ["O–O at 1.881 Å", "O–O at 1.953 Å"], "its_anions": [{"atom": "O", "its_metals_(and_how_many_O_each_has)": "Ga at 1.94 Å (5 O), Ga at 1.95 Å (5 O), Zn at 1.98 Å (4 O)", "Bader_charge_e": -1.04}, {"atom": "O", "its_metals_(and_how_many_O_each_has)": "Zn at 1.93 Å (4 O), Ga at 1.95 Å (5 O), Zn at 1.99 Å (5 O)", "Bader_charge_e": -1.04}, {"atom": "O", "its_metals_(and_how_many_O_each_has)": "Ga at 1.95 Å (5 O), Ga at 2.14 Å (5 O), Zn at 2.18 Å (5 O)", "Bader_charge_e": -0.72}], "moving_O's_metals": "Ga at 1.95 Å (5 O), Ga at 2.14 Å (5 O), Zn at 2.18 Å (5 O)", "atoms_within_3.5_Å_of_the_moving_O_xyz": "O 0.00 0.00 0.00; O 1.36 -1.10 -0.70; Ga 0.85 1.28 1.20; O -1.02 1.51 0.71; Ga 0.85 -1.63 1.09; Zn -1.09 1.40 -1.28; O 1.19 -0.27 2.28; O 0.31 0.55 -2.54; Ga 0.25 -1.47 -2.27; O -1.50 -1.52 -1.71; O 2.05 1.84 -0.11; Zn 2.26 0.44 -1.56; O -0.68 -2.61 1.04; Zn -2.60 0.72 1.48; Ga -2.15 -2.31 -0.12; O -3.05 -1.07 1.03", "imaginary_wavenumber_cm⁻¹": 252}, "end": {"it_is": "a peroxide ion", "bonds": ["O–O at 1.492 Å"], "its_anions": [{"atom": "O", "its_metals_(and_how_many_O_each_has)": "Ga at 1.87 Å (4 O), Zn at 2.41 Å (5 O)", "Bader_charge_e": -0.74}, {"atom": "O", "its_metals_(and_how_many_O_each_has)": "Zn at 1.92 Å (4 O), Zn at 1.95 Å (5 O)", "Bader_charge_e": -0.7}]}, "end_over_the_start_eV": {"r²SCAN": 0.17, "HSE06": 0.12, "DD-PBE0": 0.1, "HISS": 0.0, "HSE06, relaxed": 0.12}, "barrier_eV": {"r²SCAN": 1.0, "HSE06": 1.37, "DD-PBE0": 1.51, "HISS": 1.7, "HSE06, relaxed": 1.37}, "barrier's_range_across_methods": {"eV": 0.7, "percent_of_their_mean": 50}, "zero-point_change_eV": -0.04, "rates": {"100 °C": {"prefactor_THz": 32.0, "log10_of_the_rate_per_second": {"r²SCAN": 0.0, "HSE06": -5.0, "DD-PBE0": -6.8, "HISS": -9.5, "HSE06, relaxed": -5.0}, "range_in_decades": 9.5}, "250 °C": {"prefactor_THz": 26.0, "log10_of_the_rate_per_second": {"r²SCAN": 3.7, "HSE06": 0.2, "DD-PBE0": -1.1, "HISS": -3.0, "HSE06, relaxed": 0.2}, "range_in_decades": 6.8}, "400 °C": {"prefactor_THz": 23.0, "log10_of_the_rate_per_second": {"r²SCAN": 5.9, "HSE06": 3.1, "DD-PBE0": 2.1, "HISS": 0.6, "HSE06, relaxed": 3.1}, "range_in_decades": 5.2}}}], "barriers_of_the_other_hops_that_were_found,_in_r²SCAN_at_the_lower_cutoff_eV": [1.01, 1.18, 1.24, 1.64, 1.85, 2.26], "notes": ["r²SCAN's search also met a minimum 0.54 eV under the start, with the defect 2.9 Å away and 10 of the atoms moved by over 0.5 Å.", "In r²SCAN, HSE06, DD-PBE0, HISS and relaxed HSE06, another charge's lowest form lies under the top of every hop that was found, so it may sooner change its charge in a film that has free electrons. Doing so in place may take more."]}], "note_on_the_runs": "A run of rough relaxations has up to four, with the time of all and the steps of the longest.", "run_times": ["rough r²SCAN relaxations of a search, in our DFT code, 21 runs (175 atoms): 297 to 2,029 s each on 4 vCPUs (AMD EPYC, AMD EPYC 9755, Intel Xeon).", "rough r²SCAN bands, with their saddles and descents, in our DFT code, 58 runs (175 atoms): 143 to 6,576 s each on 4 vCPUs (AMD EPYC, AMD EPYC 9755, Intel Xeon).", "r²SCAN saddle search and single point, in our DFT code, 3 runs (175 atoms): 343 to 408 s each on 8 vCPUs (AMD EPYC, AMD EPYC 9755).", "single points in HSE06, DD-PBE0, HISS, with the search for lower states, in our DFT code, 6 runs (175 atoms): 37 to 64 s each on one H100.", "HSE06 saddle search and single point, in our DFT code, 3 runs (175 atoms): 25 to 31 s each on one H100.", "r²SCAN relaxation and single point, in our DFT code, 3 runs (175 atoms): 209 to 269 s each on 8 vCPUs (AMD EPYC 9755).", "HSE06 relaxation and single point, in our DFT code, 3 runs (175 atoms): 22 to 29 s each on one H100.", "the whole cell's rough r²SCAN force constants, by finite differences, in our DFT code, 7 runs (175 atoms): 163 to 254 s each on one H100.", "single points in r²SCAN, HSE06, DD-PBE0, HISS, with the search for lower states, in our DFT code, 4 runs (175 atoms): 39 to 57 s each on one H100."]}